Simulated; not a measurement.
{"property": "nucleation of a metal on a surface: a small cluster, flat against heaped", "metal": "In", "atoms": 2, "substrate": "4H-SiC(0001), with one H on each top Si atom", "series": ["In clusters on 4H-SiC(0001), with one H on each top Si atom, by the number of atoms", "Clusters of 2 atoms on 4H-SiC(0001), with one H on each top Si atom, by the metal", "Clusters of 2 In atoms, by the substrate"], "slab": "The slab was cut from the bulk crystal, with 4 bilayers and an H-capped back. The lowest bilayer and its H are held. Its cell has 120 atoms. It ends on a hexagonally stacked bilayer, which is one of this polytype's two sorts of terrace.", "method": "Plane-wave PAW DFT, with a dipole correction, a 2×2 k-mesh and 0.03 eV of Gaussian smearing, from which the energies are extrapolated to none. r²SCAN+rVV10 (cutoff 510 eV) chose the structures. PBEsol (510 eV) and rev-vdW-DF2 (510 eV) relaxed those again wherever they give a value, with no wider search. All are on r²SCAN+rVV10's lattice. HSE06+D3(BJ) (510 eV) gives single points on r²SCAN+rVV10's structures. In the DFT code each final energy had a search for lower electronic states with collinear spins, which doesn't try every magnetic order. There is no spin–orbit, zero-point or thermal term, and no vibrations were calculated. The free atom is in each method's lowest state, which needn't be the real atom's.", "search": "The learned potentials PET-MAD-S v1.6.0 and PET-OMat-S v1.0.0 (with D3) and a third one relaxed 350 random, grown and altered starts, and any that split or came within 4.3 Å of its periodic image was dropped. r²SCAN+rVV10 at 450 eV on a 1×1 k-mesh shifted off Γ began to relax 9 of their low structures, and went on with 5, of which 2 had the full settings. A potential also chose some of the relaxations' steps, but every structure here ends on DFT's own forces (at most 0.06 eV/Å, or 0.08 in the other relaxed methods).", "definitions": "A cluster is heaped if an atom sits on top of others, or stands over 1.2 Å above one and clearly further from the slab, so an upright one counts. Any other is called flat, and can be tilted, puckered or even three-dimensional. Either may be a saddle. One under which a bond of the slab has parted counts apart, as reacted. Reactions, alloying and defects weren't searched for. But for their difference, the energies are of the lower of flat and heaped, and a positive binding is a gain.", "known_errors": "This method missed our own marks against measurements. In r²SCAN+rVV10, dimers' binding on metals had a median error of 47% (0.09 eV; always guessing the measured median gives 34%), too strong in 6 of 14, with the right sign in 10 of 11 changes over 0.1 eV. Lone atoms' binding, nearly all on metals, had a median error of 26% (0.53 eV; always guessing the measured median gives 15%), too strong in 21 of 26, with the right sign in 48 of 62 changes over 0.1 eV. Whether the flat cluster of six is the lower gave the observed wetting in 50 of 59 pairs, and wrongly said 'wets' in 9 and 'does not wet' in 0, while guessing that metals alone are wetted gets 50. No nitride, silica or passivated face was among these. A search of twice the effort from another seed, on 25 random pairs of this sort, ended over 0.1 eV lower for 8 of 129 structures and as much higher for 1 (by at most 1.2 eV, or 11% of that one's binding against free atoms). It found 6 forms that the first hadn't, and missed 3. With a denser mesh (and a metal one layer thicker) or a wider sheet, the binding per atom of 12 clusters of four against free atoms moved by at most 0.09 eV (2%). Heaped less flat moved by at most 0.11 eV (10% of its mean size), but for one case whose new search missed the lowest heap, by 2.0 eV.", "energies_eV": {"binding per atom, against lone adatoms": {"r²SCAN+rVV10": 0.62, "PBEsol": 0.49, "rev-vdW-DF2": 0.51, "HSE06+D3(BJ)": 0.57}, "binding of the last atom, against a lone adatom": {"r²SCAN+rVV10": 1.23, "PBEsol": 0.98, "rev-vdW-DF2": 1.02, "HSE06+D3(BJ)": 1.14}, "binding per atom, against free atoms": {"r²SCAN+rVV10": 0.97, "PBEsol": 0.98, "rev-vdW-DF2": 0.92, "HSE06+D3(BJ)": 1.13}}, "agreement_on_the_sign": {"binding per atom, against lone adatoms": "all 4 methods agree"}, "forms_not_found": {"heaped": "Of the heaped structures that r²SCAN+rVV10 followed, 1 became flat."}, "structures_in_r²SCAN+rVV10": {"surface_cell_ang": [[10.65, 0.0], [-5.33, 9.22]], "flat": {"shape": "a line", "raised_atoms": 0, "distances_between_neighbours_ang": [3.01], "each_atom's_nearest_in_the_slab_ang": ["H 2.37", "H 2.57"], "heights_over_the_clean_slab's_highest_atom_but_H_ang": [3.81, 3.84], "largest_move_of_a_slab_atom_but_H_ang": 0.02, "bader_charge_e": 0.11, "atoms'_Hirshfeld_moments_muB": [0.9, 0.9], "moment_of_the_cell_muB": 2.0, "highest_filled_and_lowest_empty_level_on_the_mesh_from_the_vacuum_eV": [-3.66, -3.51], "binding_within_the_cluster_lifted_off_and_frozen_eV": 1.42, "binding_of_that_frozen_cluster_to_the_slab_eV": 0.52, "distance_to_its_periodic_image_ang": 7.8, "atoms_from_its_middle_ang": ["In -1.02 1.10 -0.02", "In 1.02 -1.10 0.02"], "nearest_slab_atoms_ang": ["H -0.68 0.84 -2.34", "H 1.95 -0.68 -2.34", "H -0.69 -2.21 -2.33"]}}, "states_in_HSE06+D3(BJ)": {"flat": {"moment_of_the_cell_muB": 2.0, "highest_filled_and_lowest_empty_level_on_the_mesh_from_the_vacuum_eV": [-3.63, -3.3]}, "clean slab": {"band_edges_from_the_vacuum_on_a_3x3_mesh_through_Gamma_eV": [-6.5, -3.08]}}, "lone_adatom": {"binding_against_the_free_atom_eV": {"r²SCAN+rVV10": 0.35, "PBEsol": 0.49, "rev-vdW-DF2": 0.41, "HSE06+D3(BJ)": 0.56}, "in_r²SCAN+rVV10": {"each_atom's_nearest_in_the_slab_ang": ["H 2.50, H 2.51"], "heights_over_the_clean_slab's_highest_atom_but_H_ang": [3.48], "largest_move_of_a_slab_atom_but_H_ang": 0.03, "bader_charge_e": 0.23, "atoms'_Hirshfeld_moments_muB": [0.6], "moment_of_the_cell_muB": 0.9, "work_function_eV": 3.03}}, "free_atom's_unpaired_electrons": {"r²SCAN+rVV10": 1.0, "PBEsol": 1.0, "rev-vdW-DF2": 1.0, "HSE06+D3(BJ)": 1.0}, "clean_slab_in_r²SCAN+rVV10": {"band_edges_from_the_vacuum_on_a_3x3_mesh_through_Gamma_eV": [-6.13, -3.29]}, "run_times": ["relaxations with a learned potential, and not DFT, 5 runs (121 to 122 atoms): 1 to 9 s each on one shared H100.", "search for a cluster's structures on the learned potential PET-MAD-S v1.6.0, 2 runs (121 to 122 atoms): 122 to 598 s each on 8 vCPUs (AMD EPYC, Intel Xeon).", "search for a cluster's structures on the learned potential PET-OMat-S v1.0.0, 2 runs (121 to 122 atoms): 145 to 421 s each on 8 vCPUs (AMD EPYC).", "r²SCAN+rVV10 points of a first look at a cluster, in the DFT code, 6 runs (121 to 122 atoms): 10 to 20 s each on one H100.", "r²SCAN+rVV10 points of a first look at a cluster (first steps chosen on PET-MAD-S v1.6.0, corrected to them), in the DFT code, 5 runs (121 to 122 atoms): 19 to 21 s each on one H100.", "r²SCAN+rVV10 points of a first look at a cluster (first steps chosen on PET-OMat-S v1.0.0, corrected to them), in the DFT code, 4 runs (121 to 122 atoms): 18 to 24 s each on one H100.", "r²SCAN+rVV10 points that relax a cluster, in the DFT code, 5 runs (121 to 122 atoms): 8 to 32 s each on one H100.", "r²SCAN+rVV10 points that relax a cluster (first steps chosen on PET-MAD-S v1.6.0, corrected to them), in the DFT code, 2 runs (121 to 122 atoms): 29 to 31 s each on one H100.", "r²SCAN+rVV10 points that relax a cluster, with the search for lower states (first steps chosen on PET-MAD-S v1.6.0, corrected to them), in the DFT code (122 atoms): 41 s on one H100.", "r²SCAN+rVV10 points that relax a cluster, with the search for lower states, in the DFT code, 2 runs (121 to 122 atoms): 18 to 24 s each on one H100.", "PBEsol points that relax a cluster, with the search for lower states (first steps chosen on PET-MAD-S v1.6.0, corrected to them), in the DFT code (122 atoms): 38 s on one H100.", "rev-vdW-DF2 points that relax a cluster, with the search for lower states (first steps chosen on PET-MAD-S v1.6.0, corrected to them), in the DFT code (122 atoms): 31 s on one H100.", "HSE06+D3(BJ) single point of a cluster on its slab, with the search for lower states, in the DFT code, 2 runs (121 to 122 atoms): 46 to 53 s each on one H100.", "r²SCAN+rVV10 single points of a cluster lifted off its slab, with the search for lower states, in the DFT code (2 atoms): 13 s on one H100.", "r²SCAN+rVV10 relaxation of a clean slab (120 atoms): 79 s on 16 vCPUs (AMD EPYC).", "test of whether clusters break a slab's bonds, on the learned potential PET-MAD-S v1.6.0 (124 atoms): 100 s on 4 vCPUs (Intel Xeon).", "test of whether clusters break a slab's bonds, on the learned potential PET-OMat-S v1.0.0 (124 atoms): 66 s on 4 vCPUs (Intel Xeon).", "drawing of a cluster's random starts, 8 runs (121 to 124 atoms): 2 to 3 s each on 4 vCPUs (AMD EPYC, Intel Xeon).", "r²SCAN+rVV10 points that relax a cluster (first steps chosen on PET-OMat-S v1.0.0, corrected to them), in the DFT code, 2 runs (121 atoms): 20 to 34 s each on one H100.", "r²SCAN+rVV10 points that relax a cluster, with the search for lower states (first steps chosen on PET-OMat-S v1.0.0, corrected to them), in the DFT code (121 atoms): 34 s on one H100.", "PBEsol relaxation of a clean slab, 2 runs (120 atoms): 12 to 90 s each on 16 vCPUs (AMD EPYC).", "PBEsol points that relax a cluster, with the search for lower states (first steps chosen on PET-OMat-S v1.0.0, corrected to them), in the DFT code (121 atoms): 30 s on one H100.", "rev-vdW-DF2 relaxation of a clean slab, 2 runs (120 atoms): 23 to 136 s each on 16 vCPUs (AMD EPYC).", "rev-vdW-DF2 points that relax a cluster, with the search for lower states (first steps chosen on PET-OMat-S v1.0.0, corrected to them), in the DFT code (121 atoms): 25 s on one H100.", "r²SCAN+rVV10 single point of a clean slab, with the search for lower states, in the DFT code (120 atoms): 78 s on 16 vCPUs (AMD EPYC).", "r²SCAN+rVV10 states of a free atom in the DFT code (1 atoms): 201 s on 8 vCPUs (AMD EPYC).", "r²SCAN+rVV10 single point of a clean slab, for its band edges, in the DFT code (120 atoms): 10 s on one H200.", "PBEsol single point of a clean slab, with the search for lower states, in the DFT code (120 atoms): 57 s on 16 vCPUs (AMD EPYC).", "PBEsol states of a free atom in the DFT code (1 atoms): 118 s on 8 vCPUs (AMD EPYC).", "rev-vdW-DF2 single point of a clean slab, with the search for lower states, in the DFT code (120 atoms): 67 s on 16 vCPUs (AMD EPYC).", "rev-vdW-DF2 states of a free atom in the DFT code (1 atoms): 142 s on 8 vCPUs (AMD EPYC).", "HSE06+D3(BJ) single point of a clean slab, with the search for lower states, in the DFT code (120 atoms): 38 s on one H200.", "HSE06+D3(BJ) states of a free atom in the DFT code (1 atoms): 234 s on 8 vCPUs (AMD EPYC).", "HSE06+D3(BJ) single point of a clean slab, for its band edges, in the DFT code (120 atoms): 13 s on one H200."]}